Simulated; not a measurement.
{"series": "Reactions of MoO2I2 in the gas: insertion at Mo–I", "what_changes": "the other molecule", "about": "These values are gathered from the members' own records, and the series may have further members that aren't given here. A pair of members is compared in the methods that have both. The methods disagree on it if two put it in opposite orders, each by more than any stated margin, and it's otherwise too close to tell if one is within that margin. Signs are counted likewise. A percentage is null where the mean size is within the margin. Agreement between methods doesn't show that they're right.", "quantities": [{"quantity": "the reaction's enthalpy at 298 K, in kJ/mol", "methods_and_checks": ["Single points in def2-TZVPD in PySCF, on ωB97X-D3(BJ) structures (or in a few cases ωB97X-V's) that the learned potential OrbMol-v2 proposed, with harmonic thermal terms. Each is one reaction of free molecules in the gas, which was listed by rule, and the pair may react faster in another way. Against measurements on small molecules, ωB97M-V missed three of our five marks. Its reaction enthalpies are off by 7 kJ/mol on average (8%) in 27 cases with no transition metal, which passed, and by 20 (24%) in 14 with one, which missed. Its 16 rates of abstraction are off threefold on average, which passed. Its 12 other rates are off twentyfold, and their changes between like cases by 106%, which missed. The worst are its only two of transition metals: Ti(NMe2)4 with NH3 is ten million times too slow, for no known reason, and Fe(CO)4 with H2, which changes spin, 20,000 times too fast. Its 20 activation energies are off by 7 kJ/mol (42%), which missed. In that order CCSD(T), which lacks that Ti case, is off by 6%, 16%, elevenfold, eightfold and 21%. Four more cases have no calculated rate. Nearly all the rates are of silanes and germanes, and none is of Mo, W, Ru, Rh or Ir, nor of an exchange between centres, a silylation, an addition to an oxo or a transfer of O."], "members": [{"member": "MoO2I2 + SiCl2 → MoO2(SiCl2I)I", "note": "Its own record has doubts.", "ωB97M-V": -97.2, "PW6B95-D3(BJ)": -102.0, "PBE0-D3(BJ)": -117.0, "r²SCAN-D4": -107.7}, {"member": "MoO2I2 + SiF2 → MoO2(SiF2I)I", "note": "Its own record has doubts.", "ωB97M-V": -79.4, "PW6B95-D3(BJ)": -84.7, "PBE0-D3(BJ)": -99.6, "r²SCAN-D4": -97.8}, {"member": "MoO2I2 + SiH2 → MoO2(SiH2I)I", "note": "Its own record has doubts.", "ωB97M-V": -189.9, "PW6B95-D3(BJ)": -199.4, "PBE0-D3(BJ)": -207.7, "r²SCAN-D4": -198.0}], "agreement": {"margin": 4.0, "all methods": {"on_each_member's_sign": {"agree": 3, "disagree": 0}, "on_each_pair's_order": {"agree": 3, "disagree": 0}}, "PW6B95-D3(BJ) against ωB97M-V": {"on_each_member's_sign": {"agree": 3, "disagree": 0}, "on_each_pair's_order": {"agree": 3, "disagree": 0}, "mean_difference": -6.53, "mean_absolute_difference_as_percent_of_the_mean_size": 5.3, "mean_absolute_difference_in_changes_between_members_as_percent_of_their_mean_size": 4.3}, "PBE0-D3(BJ) against ωB97M-V": {"on_each_member's_sign": {"agree": 3, "disagree": 0}, "on_each_pair's_order": {"agree": 3, "disagree": 0}, "mean_difference": -19.3, "mean_absolute_difference_as_percent_of_the_mean_size": 15.8, "mean_absolute_difference_in_changes_between_members_as_percent_of_their_mean_size": 2.2}, "r²SCAN-D4 against ωB97M-V": {"on_each_member's_sign": {"agree": 3, "disagree": 0}, "on_each_pair's_order": {"agree": 3, "disagree": 0}, "mean_difference": -12.3, "mean_absolute_difference_as_percent_of_the_mean_size": 10.1, "mean_absolute_difference_in_changes_between_members_as_percent_of_their_mean_size": 9.3}}}]}